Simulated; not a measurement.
{"material": "I-42d CuGaS₂(110) on P-4m2 InGaAs₂(100) [zincblende (110)]", "family": "junctions of semiconductors and insulators", "design": {"substrate": "InGaAs2", "film": "CuGaS2", "fit": 1}, "method": "One abrupt interface between two stoichiometric slabs in vacuum, at 0 K, with the film strained to the substrate. Indices are on the axes of each space group's standard setting. Each crystal was relaxed beforehand in r²SCAN+rVV10 in VASP. The learned potential PET-MAD ranked its faces and endings, and with D3 chose the arrangement, and but for magnetic metals and some other magnets set the film's thinning and inner displacements and each slab's far face, which DFT holds as they are. r²SCAN+rVV10 in our DFT code (PAW, 480 eV, dipole correction) relaxed up to 6 Å on each side of the interface, and the same atoms of each slab alone, for up to three pairs of endings. The values are those of the pair with the highest work of separation less the cost of its two cuts, which is the potential's less what the bare slabs gain in DFT. Band edges are those of the unstrained bulk crystals in HSE06, plus any spin–orbit shift from r²SCAN in VASP, lined up by the atoms' potentials in each slab's middle, and followed to the interface along any field there.", "check_against_measurements": {"summary": "The valence offsets were compared with published measurements on 103 pairs, whatever face was measured, and the conduction offsets on 40, many of them derived from measured gaps. They were 0.91 and 0.93 eV off (root mean square). Half of the valence offsets were within 0.38 eV, but 19 missed by over 1 eV, and the worst by 3.9 eV. Sorted afterwards, those with a face that is said to be made neutral by a partly filled plane, or with a warning of a field, did no better than predicting no change, and those with a gap of over 6 eV were about 1.2 eV off. The work and the dipole are unchecked. About a fifth of the library was added after this comparison: most of its magnets, ordered alloys and semimetals, every crystal of over 24 atoms, and those with Pr, Nd or a noble gas.", "properties": {"valence offset": {"bar": "missed, with a mean error in a change of 0.92 eV, against a bar of 0.35 and 1.76 for predicting no change", "least_change_taken_as_resolved": "0.95 eV"}, "conduction offset": {"bar": "missed, with a mean error in a change of 0.70 eV, against a bar of 0.35 and 1.42 for predicting no change", "least_change_taken_as_resolved": "0.95 eV"}}}, "known_limit": "Our DFT code often warns that a k-mesh, which is shifted off Γ, lacks the crystal's symmetry. For 107 bulk crystals with that warning, the HSE06 gaps were within 0.1 eV of VASP's. Its effect on the slabs is untested.", "warnings": ["Under this face, InGaAs₂'s ordered cell has planes with unlike shares of In and Ga, where a random alloy's are alike. So its bare levels and the values belong to this ordering and ending, and needn't be the alloy's.", "InGaAs₂ is a small ordered cell, which stands for a crystal whose mixed atoms are usually disordered. Its gap and band edges may differ from a random one's by a few tenths of an eV.", "Nothing tests how far the two crystals would react in time, or whether this interface could be grown. Other faces, endings or oxygen contents can give very different values."], "substrate": {"formula": "InGaAs2", "space_group": "P-4m2", "lattice_lengths_A": [4.129, 4.129, 5.929], "face": "(100)", "cells_in_the_ending": 1, "outer_planes_before_relaxing": "InAs, GaAs at 2.1 Å", "on_the_relaxed_bare_face": "each element's outermost atom lies at a depth of 0.0 Å for As, 0.6 Å for In and 2.2 Å for Ga", "hse06_gap_eV": 0.56, "r2scan_rvv10_gap_without_spin_orbit_coupling_eV": 0.33, "spin_orbit_coupling_included": true, "bare_ionisation_energy_eV": 4.94, "bare_electron_affinity_eV": 4.38}, "film": {"formula": "CuGaS2", "space_group": "I-42d", "lattice_lengths_A": [5.306, 5.306, 10.462], "face": "(110)", "cells_in_the_ending": 1, "outer_planes_before_relaxing": "CuGaS₂, CuGaS₂ at 1.9 Å", "on_the_relaxed_bare_face": "each element's outermost atom lies at a depth of 0.0 Å for S, 0.9 Å for Ga and 0.9 Å for Cu", "note": "The lattice lengths are the unstrained crystal's, and the bare levels the strained film's.", "hse06_gap_eV": 2.18, "r2scan_rvv10_gap_without_spin_orbit_coupling_eV": 1.28, "spin_orbit_coupling_included": true, "bare_ionisation_energy_eV": 6.02, "bare_electron_affinity_eV": 3.84}, "fit": "2 cells of CuGaS₂(110) on 3 of InGaAs₂(100), with [1-10] along [011], in 73.4 Å² and 168 atoms; the film is strained by −2.5% and −4.1% in the plane and +2.7% along its normal", "values": {"valence_offset_eV": -0.72, "conduction_offset_eV": 0.91, "work_of_separation_J_per_m2": 0.48, "shortest_distance_across_A": 2.33, "interface_dipole_eV": 0.37, "alignment": "straddling (type I), with the lower conduction edge in InGaAs₂ and the higher valence edge in InGaAs₂"}, "standard_errors": {}, "definitions": {"valence_offset_eV": "The film's valence edge less the substrate's.", "conduction_offset_eV": "The film's conduction edge less the substrate's.", "work_of_separation_J_per_m2": "The energy to part the interface into two relaxed slabs, with the film still strained.", "shortest_distance_across_A": "The shortest distance between an atom of the substrate and one of the film.", "interface_dipole_eV": "How far joining raises the film's levels against the substrate's, from where a common vacuum level puts them."}, "search": ["the learned potential PET-MAD, with D3's dispersion, relaxed 32 placings of 2 pairs of endings, and has a work of separation of 0.48 J/m² for this one", "InGaAs₂ ends, before relaxing and in one cell of its face, in InAs, GaAs at 2.1 Å", "CuGaS₂ ends, before relaxing and in one cell of its face, in CuGaS₂, CuGaS₂ at 1.9 Å", "InGaAs₂'s indices are on its ordered cell's axes, and its (100) is the (110) face of its parent zincblende"], "other_endings": ["in the same DFT with InGaAs₂ ending in GaAs, InAs at 2.1 Å, which ranks 0.07 J/m² behind: valence offset −0.73 eV, conduction offset +0.89 eV, dipole +0.11 eV and work of separation 0.41 J/m², with a bare ionisation energy of 5.18 eV for InGaAs₂ and S–As nearest across (its joined cell's furthest atom, of Ga, moved 1.02 Å)"], "bonding": "shortest distance across 2.33 Å (S–As, the film's atom first); contacts within 1.17 times their covalent radii and 0.7 Å of both atoms' shortest: S–As 1.4 per nm² at 2.33 Å, Ga–As 2.7 per nm² at 2.44–2.45 Å, Cu–In 2.7 per nm² at 2.59–2.80 Å, S–In 2.7 per nm² at 2.61–2.75 Å", "structure": {"cell_A": [[4.129, 5.929, 0.0], [-8.257, 5.929, 0.0], [0.0, 0.0, 60.48]], "symbols": "Ga As In As Ga As In As Ga As In As Ga As In As Ga As In As Ga As In As Ga As In As Ga As In As Ga As In As Ga As In As Ga As In As Ga As In As Ga As In As Ga As In As Ga As In As Ga As In As Ga As In As Ga As In As S Cu Ga S S Cu Ga S S Cu Ga S S Cu Ga S S Cu Ga S S Cu Ga S S Cu Ga S S Cu Ga S S Cu Ga S S Cu Ga S S Cu Ga S S Cu Ga S S Cu Ga S S Cu Ga S S Cu Ga S S Cu Ga S S Cu Ga S S Cu Ga S S Cu Ga S S Cu Ga S S Cu Ga S S Cu Ga S S Cu Ga S S Cu Ga S", "substrate_atoms": 72, "positions_from_the_learned_potential_A": [[-2.07, 8.5, 7.63], [-4.13, 7.4, 6.87], [-4.13, 5.96, 9.1], [-2.07, 10.27, 9.29], [-2.06, 8.87, 11.34], [-4.13, 7.49, 11.27], [-4.13, 5.93, 13.37], [-2.06, 10.26, 13.37], [-2.06, 8.89, 15.44], [-4.13, 7.53, 15.44], [-4.13, 5.93, 17.5], [-2.06, 10.26, 17.5], [-2.06, 8.89, 19.56], [-4.13, 7.53, 19.56], [-4.13, 5.93, 21.63], [-2.06, 10.26, 21.63], [-2.06, 8.89, 23.69], [-4.13, 7.53, 23.69], [-4.15, 5.94, 25.78], [-2.09, 10.26, 25.72], [-2.16, 8.85, 27.71], [-4.11, 7.36, 28.0], [-4.07, 5.43, 29.94], [-2.32, 10.31, 29.71], [-6.2, 8.5, 7.63], [-0.0, 1.47, 6.87], [0.0, 0.03, 9.1], [2.06, 4.35, 9.29], [-6.19, 8.87, 11.34], [0.0, 1.56, 11.27], [0.0, 0.0, 13.37], [2.06, 4.33, 13.37], [2.06, 2.96, 15.44], [0.0, 1.6, 15.44], [0.0, 0.0, 17.5], [2.06, 4.33, 17.5], [2.06, 2.96, 19.56], [0.0, 1.6, 19.56], [0.0, 0.0, 21.63], [2.06, 4.33, 21.63], [2.06, 2.96, 23.69], [0.0, 1.6, 23.69], [4.1, 5.91, 25.72], [2.06, 4.3, 25.79], [-6.12, 8.76, 27.79], [-0.02, 1.65, 27.73], [3.92, 5.94, 29.68], [1.76, 4.52, 29.52], [-2.07, 2.57, 7.63], [-0.0, 7.4, 6.87], [0.0, 5.96, 9.1], [-2.07, 4.35, 9.29], [-2.06, 2.94, 11.34], [0.0, 7.49, 11.27], [-0.0, 5.93, 13.37], [-2.06, 4.33, 13.37], [-2.06, 2.96, 15.44], [0.0, 7.53, 15.44], [-0.0, 5.93, 17.5], [-2.06, 4.33, 17.5], [-2.06, 2.96, 19.56], [0.0, 7.53, 19.56], [-0.0, 5.93, 21.63], [-2.06, 4.33, 21.63], [-2.06, 2.96, 23.69], [0.0, 7.53, 23.69], [0.03, 5.98, 25.82], [-2.05, 4.41, 25.69], [-2.03, 3.07, 27.71], [0.0, 7.69, 27.83], [0.04, 6.63, 30.24], [-1.68, 4.5, 29.68], [-5.61, 7.03, 53.25], [-7.55, 6.1, 52.66], [-3.22, 3.24, 52.71], [-1.5, 4.15, 53.61], [-0.57, 1.24, 51.24], [-0.81, 3.53, 51.52], [-4.72, 6.3, 51.3], [1.45, 4.05, 51.27], [-1.58, 4.13, 49.4], [-3.72, 3.4, 49.34], [-7.83, 6.4, 49.35], [-5.69, 7.08, 49.37], [1.51, 4.14, 47.44], [1.42, 6.39, 47.44], [-0.62, 3.42, 47.45], [-0.57, 1.16, 47.45], [-5.73, 7.09, 45.52], [-7.87, 6.39, 45.52], [-3.71, 3.42, 45.52], [-1.58, 4.14, 45.52], [-0.55, 1.17, 43.59], [-0.64, 3.42, 43.59], [1.45, 6.38, 43.6], [1.5, 4.13, 43.59], [-1.6, 4.13, 41.67], [-3.74, 3.42, 41.67], [-7.84, 6.38, 41.66], [-5.71, 7.1, 41.67], [1.51, 4.14, 39.74], [1.42, 6.39, 39.74], [-0.62, 3.42, 39.74], [-0.57, 1.16, 39.74], [-5.73, 7.09, 37.81], [-1.67, 6.39, 37.81], [-3.71, 3.42, 37.81], [-1.58, 4.14, 37.82], [-0.54, 1.15, 35.87], [-0.61, 3.38, 35.93], [1.47, 6.35, 35.94], [1.54, 4.11, 35.85], [-1.38, 4.12, 33.89], [-3.47, 3.42, 34.27], [-1.62, 6.36, 33.95], [-5.77, 7.23, 34.01], [1.47, 3.83, 31.74], [1.4, 6.01, 32.35], [-0.84, 3.45, 31.72], [-0.72, 1.11, 32.01], [0.59, 7.03, 53.25], [-1.36, 6.1, 52.66], [-5.29, 9.17, 52.71], [-3.56, 10.08, 53.61], [-2.63, 7.17, 51.24], [-2.87, 9.46, 51.52], [1.47, 6.3, 51.3], [-4.74, 4.05, 51.27], [-3.64, 10.06, 49.4], [-5.78, 9.33, 49.34], [-1.63, 6.4, 49.35], [0.5, 7.08, 49.37], [-4.68, 4.14, 47.44], [-4.77, 6.39, 47.44], [-2.68, 9.35, 47.45], [-2.63, 7.09, 47.45], [0.47, 7.09, 45.52], [-1.67, 6.39, 45.52], [-5.78, 9.35, 45.52], [-3.65, 10.07, 45.52], [-2.62, 7.1, 43.59], [-2.7, 9.35, 43.59], [-4.74, 6.38, 43.6], [-4.69, 4.13, 43.59], [-3.66, 10.06, 41.67], [-5.8, 9.35, 41.67], [-1.65, 6.38, 41.66], [0.48, 7.1, 41.67], [-4.68, 4.14, 39.74], [-4.77, 6.39, 39.74], [-2.68, 9.35, 39.74], [-2.63, 7.09, 39.74], [0.47, 7.09, 37.81], [-7.87, 6.39, 37.81], [-5.78, 9.35, 37.81], [-3.65, 10.07, 37.82], [-2.61, 7.11, 35.87], [-2.76, 9.37, 35.81], [-4.75, 6.4, 35.9], [-4.73, 4.14, 35.94], [-3.62, 10.07, 33.81], [2.47, 3.59, 33.8], [-7.86, 6.37, 33.91], [0.51, 7.1, 34.06], [-4.34, 3.97, 32.29], [-4.47, 6.13, 32.63], [-2.36, 9.41, 31.97], [-2.6, 7.15, 32.03]], "relaxed_positions_A": [[-2.07, 8.5, 7.63], [-4.13, 7.4, 6.87], [-4.13, 5.96, 9.1], [-2.07, 10.27, 9.29], [-2.06, 8.87, 11.34], [-4.13, 7.49, 11.27], [-4.13, 5.93, 13.37], [-2.06, 10.26, 13.37], [-2.06, 8.89, 15.44], [-4.13, 7.53, 15.44], [-4.13, 5.93, 17.5], [-2.06, 10.26, 17.5], [-2.06, 8.89, 19.56], [-4.13, 7.53, 19.56], [-4.13, 5.93, 21.63], [-2.06, 10.26, 21.63], [-2.06, 8.89, 23.69], [-4.13, 7.53, 23.69], [-4.16, 5.94, 25.79], [-2.11, 10.26, 25.72], [-2.18, 8.82, 27.7], [-4.13, 7.35, 28.01], [-4.06, 5.41, 29.96], [-2.32, 10.29, 29.7], [-6.2, 8.5, 7.63], [-0.0, 1.47, 6.87], [0.0, 0.03, 9.1], [2.06, 4.35, 9.29], [-6.19, 8.87, 11.34], [0.0, 1.56, 11.27], [0.0, 0.0, 13.37], [2.06, 4.33, 13.37], [2.06, 2.96, 15.44], [0.0, 1.6, 15.44], [0.0, 0.0, 17.5], [2.06, 4.33, 17.5], [2.06, 2.96, 19.56], [0.0, 1.6, 19.56], [0.0, 0.0, 21.63], [2.06, 4.33, 21.63], [2.06, 2.96, 23.69], [0.0, 1.6, 23.69], [4.09, 5.91, 25.73], [2.04, 4.3, 25.78], [-6.12, 8.78, 27.8], [-0.02, 1.67, 27.72], [3.94, 5.96, 29.69], [1.77, 4.58, 29.5], [-2.07, 2.57, 7.63], [-0.0, 7.4, 6.87], [0.0, 5.96, 9.1], [-2.07, 4.35, 9.29], [-2.06, 2.94, 11.34], [0.0, 7.49, 11.27], [0.0, 5.93, 13.37], [-2.06, 4.33, 13.37], [-2.06, 2.96, 15.44], [0.0, 7.53, 15.44], [0.0, 5.93, 17.5], [-2.06, 4.33, 17.5], [-2.06, 2.96, 19.56], [0.0, 7.53, 19.56], [0.0, 5.93, 21.63], [-2.06, 4.33, 21.63], [-2.06, 2.96, 23.69], [0.0, 7.53, 23.69], [0.02, 5.99, 25.83], [-2.06, 4.4, 25.69], [-2.06, 3.06, 27.72], [-0.02, 7.67, 27.85], [0.03, 6.69, 30.33], [-1.66, 4.5, 29.67], [-5.58, 7.05, 53.27], [-7.52, 6.11, 52.68], [-3.19, 3.25, 52.73], [-1.47, 4.16, 53.63], [-0.54, 1.25, 51.25], [-0.78, 3.54, 51.54], [-4.69, 6.31, 51.32], [1.48, 4.06, 51.28], [-1.55, 4.15, 49.42], [-3.69, 3.41, 49.36], [-7.8, 6.41, 49.37], [-5.66, 7.09, 49.39], [1.54, 4.15, 47.46], [1.45, 6.4, 47.46], [-0.59, 3.43, 47.47], [-0.54, 1.17, 47.46], [-5.7, 7.1, 45.54], [-7.84, 6.4, 45.54], [-3.69, 3.43, 45.53], [-1.56, 4.15, 45.54], [-0.52, 1.19, 43.61], [-0.61, 3.44, 43.61], [1.48, 6.39, 43.61], [1.53, 4.14, 43.61], [-1.57, 4.14, 41.68], [-3.71, 3.43, 41.68], [-7.81, 6.39, 41.68], [-5.69, 7.11, 41.68], [1.54, 4.15, 39.76], [1.45, 6.4, 39.75], [-0.59, 3.43, 39.76], [-0.54, 1.17, 39.76], [-5.7, 7.1, 37.83], [-1.64, 6.4, 37.83], [-3.69, 3.43, 37.83], [-1.56, 4.15, 37.83], [-0.52, 1.16, 35.88], [-0.59, 3.4, 35.92], [1.48, 6.35, 35.96], [1.56, 4.11, 35.88], [-1.36, 4.11, 33.88], [-3.47, 3.41, 34.23], [-1.6, 6.36, 33.95], [-5.75, 7.25, 34.02], [1.53, 3.77, 31.68], [1.43, 5.94, 32.37], [-0.79, 3.45, 31.71], [-0.7, 1.11, 32.02], [0.61, 7.05, 53.27], [-1.33, 6.11, 52.68], [-5.26, 9.18, 52.73], [-3.53, 10.09, 53.63], [-2.61, 7.18, 51.25], [-2.85, 9.47, 51.54], [1.5, 6.31, 51.32], [-4.71, 4.06, 51.28], [-3.62, 10.07, 49.42], [-5.75, 9.34, 49.36], [-1.61, 6.41, 49.37], [0.53, 7.09, 49.39], [-4.65, 4.15, 47.46], [-4.74, 6.4, 47.46], [-2.65, 9.36, 47.47], [-2.6, 7.1, 47.46], [0.49, 7.1, 45.54], [-1.64, 6.4, 45.54], [-5.75, 9.36, 45.53], [-3.62, 10.08, 45.54], [-2.59, 7.11, 43.61], [-2.68, 9.36, 43.61], [-4.72, 6.39, 43.61], [-4.67, 4.14, 43.61], [-3.64, 10.07, 41.68], [-5.77, 9.36, 41.68], [-1.62, 6.39, 41.68], [0.51, 7.11, 41.68], [-4.65, 4.15, 39.76], [-4.74, 6.4, 39.75], [-2.65, 9.36, 39.76], [-2.6, 7.1, 39.76], [0.49, 7.1, 37.83], [-7.84, 6.4, 37.83], [-5.75, 9.36, 37.83], [-3.62, 10.08, 37.83], [-2.58, 7.11, 35.88], [-2.71, 9.37, 35.83], [-4.73, 6.42, 35.91], [-4.7, 4.15, 35.94], [-3.61, 10.08, 33.84], [2.47, 3.62, 33.8], [-7.84, 6.39, 33.93], [0.53, 7.1, 34.07], [-4.37, 3.98, 32.28], [-4.48, 6.13, 32.63], [-2.38, 9.42, 31.98], [-2.6, 7.15, 32.03]], "largest_force_eV_per_A": 0.02}, "run_times": ["structure search with the learned potential PET-MAD and D3 (168 atoms): 298 s on 16 vCPUs (AMD EPYC).", "r²SCAN+rVV10 potentials and edges of a bulk crystal in our DFT code, 2 runs (4 to 8 atoms): 6 to 7 s each on 16 vCPUs (AMD EPYC).", "HSE06 band edges of a bulk crystal in our DFT code, 2 runs (4 to 8 atoms): 7 to 11 s each on 16 vCPUs (AMD EPYC).", "r²SCAN+rVV10 relaxation of a slab in our DFT code, 5 runs (72 to 168 atoms): 86 to 731 s each on 16 vCPUs (AMD EPYC, Intel Xeon).", "r²SCAN+rVV10 single point of a slab in our DFT code, 5 runs (72 to 168 atoms): 68 to 340 s each on 16 vCPUs (AMD EPYC, Intel Xeon)."]}